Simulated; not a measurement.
{"material": "P2₁ HfZrO₄(10-2) [ferroelectric hafnia (210)] on C2/c Nb₂O₅(100)", "family": "junctions of semiconductors and insulators", "design": {"substrate": "Nb2O5", "film": "HfZrO4 P2_1", "fit": 1}, "method": "One abrupt interface between two stoichiometric slabs in vacuum, at 0 K, with the film strained to the substrate. Indices are on the axes of each space group's standard setting. Each crystal was relaxed beforehand in r²SCAN+rVV10 in VASP. The learned potential PET-MAD ranked its faces and endings, and with D3 chose the arrangement, and but for magnetic metals and some other magnets set the film's thinning and inner displacements and each slab's far face, which DFT holds as they are. r²SCAN+rVV10 in our DFT code (PAW, 480 eV, dipole correction) relaxed up to 6 Å on each side of the interface, and the same atoms of each slab alone, for up to three pairs of endings. The values are those of the pair with the highest work of separation less the cost of its two cuts, which is the potential's less what the bare slabs gain in DFT. Band edges are those of the unstrained bulk crystals in HSE06, plus any spin–orbit shift from r²SCAN in VASP, lined up by the atoms' potentials in each slab's middle, and followed to the interface along any field there.", "check_against_measurements": {"summary": "The valence offsets were compared with published measurements on 103 pairs, whatever face was measured, and the conduction offsets on 40, many of them derived from measured gaps. They were 0.91 and 0.93 eV off (root mean square). Half of the valence offsets were within 0.38 eV, but 19 missed by over 1 eV, and the worst by 3.9 eV. Sorted afterwards, those with a face that is said to be made neutral by a partly filled plane, or with a warning of a field, did no better than predicting no change, and those with a gap of over 6 eV were about 1.2 eV off. The work and the dipole are unchecked. About a fifth of the library was added after this comparison: most of its magnets, ordered alloys and semimetals, every crystal of over 24 atoms, and those with Pr, Nd or a noble gas.", "properties": {"valence offset": {"bar": "missed, with a mean error in a change of 0.92 eV, against a bar of 0.35 and 1.76 for predicting no change", "least_change_taken_as_resolved": "0.95 eV"}, "conduction offset": {"bar": "missed, with a mean error in a change of 0.70 eV, against a bar of 0.35 and 1.42 for predicting no change", "least_change_taken_as_resolved": "0.95 eV"}}}, "known_limit": "Our DFT code often warns that a k-mesh, which is shifted off Γ, lacks the crystal's symmetry. For 107 bulk crystals with that warning, the HSE06 gaps were within 0.1 eV of VASP's. Its effect on the slabs is untested.", "warnings": ["HfZrO₄ is a small ordered cell, which stands for a crystal whose mixed atoms are usually disordered. Its gap and band edges may differ from a random one's by a few tenths of an eV.", "Nothing tests how far the two crystals would react in time, or whether this interface could be grown. Other faces, endings or oxygen contents can give very different values."], "substrate": {"formula": "Nb2O5", "space_group": "C2/c", "lattice_lengths_A": [12.77, 4.868, 5.545], "face": "(100)", "cells_in_the_ending": 1, "outer_planes_before_relaxing": "O₂, Nb₂ at 0.8 Å, O₂ at 1.2 Å, O₂ at 2.5 Å", "on_the_relaxed_bare_face": "each element's outermost atom lies at a depth of 0.0 Å for O and 0.8 Å for Nb", "hse06_gap_eV": 4.11, "r2scan_rvv10_gap_without_spin_orbit_coupling_eV": 3.09, "spin_orbit_coupling_included": true, "bare_ionisation_energy_eV": 8.83, "bare_electron_affinity_eV": 4.72}, "film": {"formula": "HfZrO4", "space_group": "P2_1", "lattice_lengths_A": [5.039, 5.06, 5.247], "face": "(10-2)", "cells_in_the_ending": 1, "outer_planes_before_relaxing": "HfO, ZrO at 0.3 Å, O₃ at 0.7 Å, O₂ at 1.1 Å", "on_the_relaxed_bare_face": "each element's outermost atom lies at a depth of 0.0 Å for O, 0.7 Å for Zr and 0.9 Å for Hf", "note": "The lattice lengths are the unstrained crystal's, and the bare levels the strained film's.", "hse06_gap_eV": 5.72, "r2scan_rvv10_gap_without_spin_orbit_coupling_eV": 4.6, "spin_orbit_coupling_included": true, "bare_ionisation_energy_eV": 7.47, "bare_electron_affinity_eV": 1.75}, "fit": "1 cell of HfZrO₄(10-2) on 2 of Nb₂O₅(100), with [010] along [010], in 54.0 Å² and 180 atoms; the film is strained by −2.4% and −3.8% in the plane and +2.5% along its normal", "values": {"valence_offset_eV": 0.68, "conduction_offset_eV": 2.29, "work_of_separation_J_per_m2": 1.92, "shortest_distance_across_A": 1.98, "interface_dipole_eV": -0.69, "alignment": "staggered (type II), with the lower conduction edge in Nb₂O₅ and the higher valence edge in HfZrO₄"}, "standard_errors": {}, "definitions": {"valence_offset_eV": "The film's valence edge less the substrate's.", "conduction_offset_eV": "The film's conduction edge less the substrate's.", "work_of_separation_J_per_m2": "The energy to part the interface into two relaxed slabs, with the film still strained.", "shortest_distance_across_A": "The shortest distance between an atom of the substrate and one of the film.", "interface_dipole_eV": "How far joining raises the film's levels against the substrate's, from where a common vacuum level puts them."}, "search": ["the learned potential PET-MAD, with D3's dispersion, relaxed 32 placings, and has a work of separation of 1.90 J/m² for this one", "Nb₂O₅ ends, before relaxing and in one cell of its face, in O₂, Nb₂ at 0.8 Å, O₂ at 1.2 Å, O₂ at 2.5 Å", "HfZrO₄ ends, before relaxing and in one cell of its face, in HfO, ZrO at 0.3 Å, O₃ at 0.7 Å, O₂ at 1.1 Å", "HfZrO₄'s indices are on its ordered cell's axes, and its (10-2) is the (210) face of its parent ferroelectric hafnia", "HfZrO₄ is chiral, and the search may have laid it in either hand"], "other_endings": [], "bonding": "shortest distance across 1.98 Å (O–Nb, the film's atom first); contacts within 1.17 times their covalent radii and 0.7 Å of both atoms' shortest: O–Nb 3.7 per nm² at 1.98–2.00 Å, Zr–O 1.9 per nm² at 2.10 Å, Hf–O 3.7 per nm² at 2.17–2.25 Å", "structure": {"cell_A": [[4.868, 0.0, 0.0], [0.0, 11.089, 0.0], [0.0, 0.0, 51.2]], "symbols": "O O Nb Nb O O O O O O Nb Nb O O O O Nb Nb O O O O O O Nb Nb O O O O Nb Nb O O O O O O Nb Nb O O O O Nb Nb O O O O O O Nb Nb O O O O Nb Nb O O O O O O Nb Nb O O O O Nb Nb O O O O O O Nb Nb O O Hf O Zr O O O O O O Zr O Hf Hf O Zr O O O O O O Zr O Hf Hf O Zr O O O O O O Zr O Hf Hf O Zr O O O O O O Zr O Hf Hf O Zr O O O O O O Zr O Hf Hf O Zr O O O O O O Zr O Hf Hf O Zr O O O O O O Zr O Hf Hf O Zr O O O O O O Zr O Hf", "substrate_atoms": 84, "positions_from_the_learned_potential_A": [[0.14, 5.12, 6.82], [4.73, 2.35, 6.82], [1.08, 3.54, 7.62], [3.78, 0.77, 7.62], [2.33, 2.12, 7.61], [2.54, 4.9, 7.6], [4.35, 0.87, 9.41], [0.51, 3.64, 9.41], [2.71, 2.78, 10.75], [2.15, 5.55, 10.75], [3.68, 1.32, 11.15], [1.18, 4.09, 11.15], [4.52, 4.97, 11.96], [0.35, 2.2, 11.96], [2.79, 1.14, 13.05], [2.08, 3.91, 13.05], [3.61, 4.81, 13.86], [1.26, 2.03, 13.86], [4.59, 3.34, 14.25], [0.28, 0.57, 14.25], [1.95, 2.5, 15.59], [2.92, 5.27, 15.59], [0.28, 4.43, 16.93], [4.59, 1.66, 16.93], [1.26, 2.97, 17.31], [3.61, 0.19, 17.31], [2.08, 1.09, 18.12], [2.79, 3.86, 18.12], [0.33, 2.81, 19.22], [4.5, 0.02, 19.21], [1.2, 0.91, 19.93], [3.71, 3.68, 20.13], [2.15, 4.99, 20.43], [2.68, 2.24, 20.45], [4.26, 4.06, 21.9], [0.37, 1.46, 21.62], [2.74, 0.47, 23.07], [2.44, 2.94, 23.84], [3.77, 4.4, 23.8], [1.08, 1.47, 23.31], [0.15, 2.69, 24.46], [0.43, 5.45, 24.3], [0.14, 10.67, 6.82], [4.73, 7.89, 6.82], [1.08, 9.08, 7.62], [3.78, 6.31, 7.62], [2.33, 7.67, 7.61], [2.54, 10.44, 7.6], [4.35, 6.41, 9.41], [0.51, 9.19, 9.41], [2.71, 8.32, 10.75], [2.15, 0.01, 10.75], [3.68, 6.86, 11.15], [1.18, 9.64, 11.15], [4.52, 10.52, 11.96], [0.35, 7.74, 11.96], [2.79, 6.69, 13.05], [2.08, 9.46, 13.05], [3.61, 10.35, 13.86], [1.26, 7.58, 13.86], [4.59, 8.89, 14.25], [0.28, 6.12, 14.25], [1.95, 8.04, 15.59], [2.92, 10.82, 15.59], [0.28, 9.97, 16.93], [4.59, 7.2, 16.93], [1.26, 8.51, 17.31], [3.61, 5.74, 17.31], [2.08, 6.63, 18.12], [2.79, 9.4, 18.12], [0.35, 8.33, 19.22], [4.52, 5.56, 19.24], [1.21, 6.45, 19.97], [3.7, 9.23, 20.07], [2.13, 10.54, 20.42], [2.71, 7.76, 20.44], [4.33, 9.66, 21.78], [0.5, 6.89, 21.75], [2.77, 5.92, 23.38], [2.3, 8.62, 23.35], [3.59, 10.0, 23.58], [1.16, 7.06, 23.45], [4.74, 8.25, 24.31], [0.39, 11.03, 24.09], [4.53, 2.82, 43.49], [0.84, 1.5, 44.3], [1.55, 8.44, 43.7], [0.56, 6.9, 44.38], [0.34, 10.0, 43.47], [2.79, 10.14, 43.32], [0.82, 4.39, 43.31], [3.23, 4.46, 43.21], [3.24, 7.72, 42.9], [4.41, 6.04, 42.84], [3.18, 1.74, 42.5], [1.54, 0.47, 42.73], [4.0, 9.45, 41.83], [0.82, 8.1, 41.82], [1.89, 4.1, 41.57], [0.71, 2.3, 41.75], [0.56, 5.65, 41.1], [3.01, 5.8, 40.92], [0.42, 10.9, 40.99], [2.81, 10.98, 40.81], [3.49, 3.38, 40.48], [4.06, 1.48, 40.43], [3.42, 8.36, 40.18], [1.71, 7.2, 40.15], [4.17, 4.99, 39.36], [1.1, 3.91, 39.41], [1.67, 10.73, 39.08], [1.03, 8.85, 39.04], [0.45, 1.33, 38.73], [2.9, 1.4, 38.6], [0.47, 6.49, 38.56], [2.88, 6.57, 38.43], [3.51, 10.14, 38.18], [4.11, 8.24, 38.08], [3.51, 3.92, 37.8], [1.67, 2.87, 37.79], [4.11, 0.67, 36.99], [1.08, 10.71, 36.98], [1.68, 6.39, 36.7], [1.08, 4.48, 36.61], [0.45, 8.06, 36.35], [2.9, 8.13, 36.22], [0.47, 2.13, 36.17], [2.88, 2.21, 36.04], [3.51, 5.78, 35.79], [4.11, 3.87, 35.7], [3.51, 10.65, 35.41], [1.67, 9.6, 35.41], [4.11, 7.39, 34.6], [1.08, 6.34, 34.6], [1.68, 2.03, 34.31], [1.08, 0.12, 34.22], [0.45, 3.69, 33.96], [2.9, 3.77, 33.83], [0.47, 8.86, 33.79], [2.88, 8.93, 33.66], [3.51, 1.41, 33.41], [4.11, 10.6, 33.31], [3.51, 6.28, 33.03], [1.67, 5.23, 33.02], [4.11, 3.03, 32.22], [1.08, 1.98, 32.21], [1.68, 8.75, 31.93], [1.08, 6.85, 31.83], [0.45, 10.42, 31.58], [2.9, 10.49, 31.45], [0.47, 4.49, 31.4], [2.88, 4.58, 31.27], [3.47, 8.15, 30.99], [4.12, 6.24, 30.91], [3.53, 1.94, 30.63], [1.71, 0.91, 30.63], [4.13, 9.79, 29.85], [0.98, 8.64, 29.85], [1.68, 4.38, 29.55], [1.07, 2.5, 29.46], [0.43, 5.97, 29.2], [2.89, 6.16, 29.07], [0.55, 0.11, 29.07], [2.97, 0.28, 28.88], [3.42, 3.75, 28.57], [4.22, 1.88, 28.41], [3.29, 8.91, 28.19], [1.64, 7.57, 28.23], [4.01, 5.39, 27.4], [0.9, 4.19, 27.35], [1.88, 11.02, 27.19], [0.89, 9.27, 27.08], [0.59, 1.38, 26.8], [2.98, 1.73, 26.7], [0.39, 6.84, 26.84], [2.81, 6.92, 26.56], [3.09, 10.14, 25.54], [4.08, 8.43, 26.28], [3.27, 4.38, 25.76], [1.68, 3.04, 25.94]], "relaxed_positions_A": [[0.14, 5.12, 6.82], [4.73, 2.35, 6.82], [1.08, 3.54, 7.62], [3.78, 0.77, 7.62], [2.33, 2.12, 7.61], [2.54, 4.9, 7.6], [4.35, 0.87, 9.41], [0.51, 3.64, 9.41], [2.71, 2.78, 10.75], [2.15, 5.55, 10.75], [3.68, 1.32, 11.15], [1.18, 4.09, 11.15], [4.52, 4.97, 11.96], [0.35, 2.2, 11.96], [2.79, 1.14, 13.05], [2.08, 3.91, 13.05], [3.61, 4.81, 13.86], [1.26, 2.03, 13.86], [4.59, 3.34, 14.25], [0.28, 0.57, 14.25], [1.95, 2.5, 15.59], [2.92, 5.27, 15.59], [0.28, 4.43, 16.93], [4.59, 1.66, 16.93], [1.26, 2.97, 17.31], [3.61, 0.19, 17.31], [2.08, 1.09, 18.12], [2.79, 3.86, 18.12], [0.33, 2.81, 19.21], [4.51, 0.02, 19.2], [1.2, 0.92, 19.94], [3.72, 3.7, 20.14], [2.16, 5.0, 20.43], [2.67, 2.24, 20.44], [4.27, 4.06, 21.89], [0.35, 1.46, 21.61], [2.74, 0.48, 23.05], [2.43, 2.94, 23.84], [3.75, 4.41, 23.81], [1.07, 1.48, 23.3], [0.15, 2.71, 24.45], [0.41, 5.47, 24.3], [0.14, 10.67, 6.82], [4.73, 7.89, 6.82], [1.08, 9.08, 7.62], [3.78, 6.31, 7.62], [2.33, 7.67, 7.61], [2.54, 10.44, 7.6], [4.35, 6.41, 9.41], [0.51, 9.19, 9.41], [2.71, 8.32, 10.75], [2.15, 0.01, 10.75], [3.68, 6.86, 11.15], [1.18, 9.64, 11.15], [4.52, 10.52, 11.96], [0.35, 7.74, 11.96], [2.79, 6.69, 13.05], [2.08, 9.46, 13.05], [3.61, 10.35, 13.86], [1.26, 7.58, 13.86], [4.59, 8.89, 14.25], [0.28, 6.12, 14.25], [1.95, 8.04, 15.59], [2.92, 10.82, 15.59], [0.28, 9.97, 16.93], [4.59, 7.2, 16.93], [1.26, 8.51, 17.31], [3.61, 5.74, 17.31], [2.08, 6.63, 18.12], [2.79, 9.4, 18.12], [0.35, 8.34, 19.22], [4.52, 5.56, 19.24], [1.21, 6.47, 19.99], [3.71, 9.24, 20.08], [2.14, 10.55, 20.41], [2.7, 7.77, 20.44], [4.33, 9.67, 21.78], [0.48, 6.91, 21.75], [2.75, 5.92, 23.37], [2.3, 8.62, 23.35], [3.58, 10.02, 23.61], [1.15, 7.08, 23.45], [4.73, 8.26, 24.3], [0.4, 11.04, 24.09], [4.54, 2.82, 43.49], [0.84, 1.51, 44.31], [1.55, 8.45, 43.7], [0.57, 6.91, 44.38], [0.34, 10.01, 43.47], [2.8, 10.15, 43.32], [0.83, 4.4, 43.32], [3.23, 4.47, 43.22], [3.25, 7.72, 42.9], [4.41, 6.04, 42.84], [3.19, 1.75, 42.51], [1.55, 0.48, 42.73], [4.01, 9.46, 41.83], [0.82, 8.11, 41.82], [1.9, 4.11, 41.57], [0.72, 2.31, 41.75], [0.57, 5.66, 41.1], [3.01, 5.8, 40.92], [0.42, 10.91, 40.99], [2.82, 10.99, 40.81], [3.49, 3.39, 40.48], [4.06, 1.48, 40.43], [3.42, 8.37, 40.18], [1.72, 7.21, 40.15], [4.17, 5.0, 39.36], [1.1, 3.92, 39.41], [1.67, 10.74, 39.09], [1.03, 8.85, 39.04], [0.45, 1.34, 38.74], [2.91, 1.41, 38.61], [0.47, 6.5, 38.56], [2.89, 6.58, 38.43], [3.52, 10.15, 38.18], [4.12, 8.24, 38.08], [3.51, 3.93, 37.8], [1.67, 2.88, 37.79], [4.11, 0.67, 36.99], [1.08, 10.71, 36.99], [1.68, 6.4, 36.7], [1.08, 4.49, 36.61], [0.45, 8.06, 36.35], [2.91, 8.14, 36.22], [0.47, 2.14, 36.18], [2.89, 2.21, 36.05], [3.52, 5.78, 35.79], [4.12, 3.88, 35.7], [3.51, 10.65, 35.41], [1.67, 9.6, 35.41], [4.11, 7.4, 34.61], [1.08, 6.35, 34.6], [1.68, 2.03, 34.32], [1.08, 0.13, 34.22], [0.45, 3.7, 33.97], [2.91, 3.78, 33.83], [0.47, 8.86, 33.79], [2.89, 8.94, 33.66], [3.52, 1.42, 33.41], [4.12, 10.61, 33.31], [3.51, 6.29, 33.03], [1.67, 5.24, 33.02], [4.11, 3.04, 32.22], [1.08, 1.99, 32.22], [1.68, 8.76, 31.93], [1.08, 6.86, 31.84], [0.45, 10.43, 31.58], [2.91, 10.5, 31.45], [0.47, 4.5, 31.41], [2.89, 4.58, 31.27], [3.48, 8.16, 30.99], [4.12, 6.25, 30.93], [3.54, 1.94, 30.63], [1.71, 0.91, 30.64], [4.13, 9.8, 29.86], [0.99, 8.65, 29.84], [1.68, 4.39, 29.56], [1.09, 2.5, 29.45], [0.43, 5.98, 29.2], [2.89, 6.17, 29.07], [0.55, 0.11, 29.06], [2.97, 0.28, 28.88], [3.43, 3.77, 28.57], [4.22, 1.89, 28.43], [3.31, 8.91, 28.19], [1.64, 7.58, 28.24], [4.01, 5.41, 27.41], [0.9, 4.2, 27.35], [1.87, 11.04, 27.2], [0.9, 9.28, 27.07], [0.57, 1.39, 26.78], [2.97, 1.74, 26.71], [0.39, 6.86, 26.84], [2.81, 6.93, 26.55], [3.1, 10.15, 25.53], [4.09, 8.43, 26.29], [3.28, 4.38, 25.76], [1.67, 3.05, 25.96]], "largest_force_eV_per_A": 0.069}, "notes_on_the_results": {"warnings": ["In the slab of HfZrO₄, the elements' potentials have shifted from the bulk's by amounts that differ by 0.33 eV, and their mean places its edges."]}, "run_times": ["structure search with the learned potential PET-MAD and D3 (180 atoms): 664 s on 16 vCPUs (AMD EPYC).", "r²SCAN+rVV10 potentials and edges of a bulk crystal in our DFT code, 2 runs (12 to 14 atoms): 8 to 9 s each on 16 vCPUs (AMD EPYC, Intel Xeon).", "HSE06 band edges of a bulk crystal in our DFT code, 2 runs (12 to 14 atoms): 15 to 19 s each on 16 vCPUs (Intel Xeon).", "r²SCAN+rVV10 relaxation of a slab in our DFT code, 3 runs (84 to 180 atoms): 72 to 492 s each on 16 vCPUs (AMD EPYC).", "r²SCAN+rVV10 single point of a slab in our DFT code, 3 runs (84 to 180 atoms): 71 to 192 s each on 16 vCPUs (AMD EPYC, Intel Xeon)."]}